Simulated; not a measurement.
{"formula": "SrGeV2O8", "space_group": "C2/c", "property": "phonon spectrum", "method": {"name": "harmonic phonons by finite displacements in r²SCAN", "program": "The DFT code for the forces and phonopy 4.13 for the interpolation, with our own scripts for the force constants and sums", "known_error": "In our tests of r²SCAN on insulators without moments, the highest optical frequency at Γ, without any longitudinal shift, was typically 1.3% from the measured one (91 crystals) and the entropy at 298 K 1.2% (62), with nine in ten within about 6 and 4%, but one soft polar mode was 30% too low."}, "notes": ["The force constants are from frozen waves at 6 distinct wavevectors, on a superlattice that is at least 10 Å across.", "The LO–TO splitting is from Born charges and ε∞ found by perturbation theory with r²SCAN.", "The optical frequencies at Γ are without the shift of the longitudinal modes.", "The sums over the modes are given whether or not the crystal survives to each temperature, and leave out anharmonicity and thermal expansion.", "An instability between the calculated wavevectors could be missed, as could a weak one to a uniform strain.", "The Debye temperature is that of a Debye spectrum with the same mean frequency, and can lie far from the usual one, which rests on the sound waves.", "The dispersion's lines are in the reciprocal axes of the conventional cell, and run from Γ up to the wave that doubles the primitive cell. A point with * is interpolated, which is least sure for the lowest branches, and can make a real mode imaginary. At ζ = 0 the longitudinal modes have their shift for that direction.", "Wavevectors q are in the reciprocal axes of the conventional cell.", "The remaining notes are on the crystal's structure and ground state.", "In our tests on thirteen oxides of pentavalent V, the gap in r²SCAN was from 13% narrower than the measured one to 30% wider, and more often wider."], "values": {"has_imaginary_modes": false, "highest_frequency_cm-1": 1021, "optical_frequencies_at_gamma_cm-1": [74, 85, 89, 104, 105, 113, 129, 135, 143, 154, 154, 158, 160, 181, 186, 192, 195, 207, 214, 218, 223, 239, 252, 263, 263, 265, 272, 281, 287, 291, 320, 330, 336, 338, 340, 366, 369, 378, 379, 381, 409, 417, 418, 426, 432, 437, 441, 478, 482, 484, 501, 525, 527, 692, 706, 732, 745, 768, 801, 836, 855, 889, 909, 935, 938, 944, 950, 972, 1004], "highest_longitudinal_frequency_at_gamma_cm-1": 1021, "frequencies_at_zone_boundary_cm-1": {"q = (0, 0, 1/2)": [49, 49, 64, 64, 94, 94, 109, 109, 115, 115, 140, 140, 146, 146, 160, 160, 176, 176, 191, 191, 213, 213, 222, 222, 242, 242, 264, 264, 274, 274, 293, 293, 319, 319, 326, 326, 328, 328, 374, 374, 388, 388, 400, 400, 418, 418, 426, 426, 457, 457, 462, 462, 499, 499, 528, 528, 700, 700, 739, 739, 806, 806, 860, 860, 902, 902, 940, 940, 953, 953, 1004, 1004], "q = (1, 0, 0)": [50, 73, 75, 79, 83, 84, 92, 108, 120, 122, 130, 130, 142, 146, 172, 173, 178, 189, 193, 196, 196, 220, 222, 222, 227, 257, 265, 269, 270, 270, 292, 294, 294, 312, 320, 328, 341, 342, 371, 374, 374, 379, 397, 405, 416, 416, 425, 427, 429, 440, 474, 490, 490, 516, 520, 545, 692, 707, 733, 746, 766, 806, 845, 848, 912, 917, 944, 946, 947, 978, 989, 1012], "q = (1/2, 1/2, 0)": [63, 77, 86, 93, 99, 100, 117, 120, 131, 133, 134, 144, 145, 153, 168, 168, 182, 191, 199, 207, 220, 224, 230, 237, 249, 261, 266, 267, 278, 288, 296, 297, 304, 305, 315, 320, 342, 343, 350, 354, 368, 368, 385, 389, 398, 401, 432, 434, 458, 459, 468, 470, 500, 507, 516, 524, 747, 748, 768, 771, 799, 806, 843, 846, 909, 927, 936, 937, 944, 951, 984, 985], "q = (1, 0, 1/2)": [66, 66, 71, 71, 83, 83, 98, 98, 114, 114, 133, 133, 151, 151, 166, 166, 189, 189, 195, 195, 212, 212, 216, 216, 255, 255, 257, 257, 275, 275, 292, 292, 318, 318, 321, 321, 323, 323, 373, 373, 386, 386, 403, 403, 412, 412, 426, 426, 442, 442, 473, 473, 503, 503, 528, 528, 699, 699, 740, 740, 819, 819, 831, 831, 918, 918, 932, 932, 959, 959, 1011, 1011], "q = (1/2, 1/2, 1/2)": [72, 77, 82, 89, 99, 102, 112, 118, 121, 126, 140, 141, 147, 160, 161, 168, 188, 194, 209, 212, 221, 222, 241, 243, 250, 250, 265, 268, 272, 274, 288, 296, 308, 309, 321, 322, 325, 333, 352, 355, 359, 361, 398, 404, 404, 411, 430, 445, 448, 449, 468, 475, 503, 514, 517, 525, 733, 734, 773, 778, 801, 812, 833, 845, 908, 921, 924, 935, 949, 958, 986, 989]}, "dispersion_cm-1": {"(ζ, 0, 0)": {"ζ = 0": [0, 0, 0, 74, 85, 91, 104, 105, 113, 129, 135, 143, 154, 154, 158, 181, 183, 186, 194, 195, 214, 215, 218, 223, 239, 252, 263, 263, 266, 272, 281, 287, 291, 320, 330, 336, 338, 340, 366, 369, 378, 381, 389, 409, 418, 423, 426, 432, 437, 441, 478, 484, 490, 501, 525, 543, 692, 706, 732, 746, 768, 804, 836, 855, 909, 935, 938, 944, 949, 972, 993, 1004], "ζ = 1/2*": [28, 42, 60, 78, 85, 90, 96, 111, 113, 114, 133, 142, 148, 148, 169, 177, 183, 187, 192, 193, 207, 216, 221, 221, 235, 258, 259, 266, 268, 271, 286, 290, 292, 318, 326, 333, 339, 341, 368, 371, 376, 380, 393, 408, 417, 423, 425, 428, 432, 439, 476, 486, 490, 508, 524, 544, 692, 706, 733, 746, 767, 805, 839, 853, 909, 926, 944, 945, 947, 975, 991, 1008], "ζ = 1": [50, 73, 75, 79, 83, 84, 92, 108, 120, 122, 130, 130, 142, 146, 172, 173, 178, 189, 193, 196, 196, 220, 222, 222, 227, 257, 265, 269, 270, 270, 292, 294, 294, 312, 320, 328, 341, 342, 371, 374, 374, 379, 397, 405, 416, 416, 425, 427, 429, 440, 474, 490, 490, 516, 520, 545, 692, 707, 733, 746, 766, 806, 845, 848, 912, 917, 944, 946, 947, 978, 989, 1012]}, "(0, ζ, 0)": {"ζ = 0": [0, 0, 0, 74, 85, 89, 104, 105, 117, 130, 135, 143, 154, 154, 158, 160, 181, 187, 192, 195, 207, 215, 218, 223, 241, 252, 263, 263, 265, 272, 281, 287, 320, 325, 331, 338, 340, 365, 369, 369, 379, 381, 400, 409, 417, 418, 426, 432, 437, 441, 478, 482, 484, 501, 525, 527, 692, 706, 745, 768, 801, 836, 855, 882, 889, 919, 935, 944, 945, 950, 972, 1004], "ζ = 1/2*": [67, 77, 81, 91, 95, 105, 117, 128, 128, 131, 136, 143, 146, 151, 166, 167, 186, 193, 201, 204, 220, 223, 230, 234, 251, 262, 266, 267, 282, 285, 296, 296, 300, 309, 317, 319, 342, 342, 350, 353, 368, 369, 387, 387, 395, 405, 426, 441, 457, 460, 468, 470, 497, 509, 516, 523, 747, 748, 769, 770, 797, 811, 830, 862, 904, 927, 936, 937, 948, 949, 982, 986], "ζ = 1": [50, 73, 75, 79, 83, 84, 92, 108, 120, 122, 130, 130, 142, 146, 172, 173, 178, 189, 193, 196, 196, 220, 222, 222, 227, 257, 265, 269, 270, 270, 292, 294, 294, 312, 320, 328, 341, 342, 371, 374, 374, 379, 397, 405, 416, 416, 425, 427, 429, 440, 474, 490, 490, 516, 520, 545, 692, 707, 733, 746, 766, 806, 845, 848, 912, 917, 944, 946, 947, 978, 989, 1012]}, "(0, 0, ζ)": {"ζ = 0": [0, 0, 0, 74, 85, 98, 104, 105, 113, 129, 135, 143, 154, 154, 158, 161, 181, 186, 193, 195, 208, 215, 218, 223, 239, 263, 263, 263, 272, 272, 281, 291, 294, 320, 330, 336, 338, 352, 366, 369, 378, 381, 386, 409, 418, 426, 432, 435, 437, 441, 478, 484, 491, 501, 525, 537, 692, 706, 732, 745, 768, 836, 855, 857, 902, 909, 935, 938, 944, 972, 998, 1004], "ζ = 1/4*": [23, 38, 60, 74, 79, 90, 97, 110, 117, 128, 134, 144, 150, 151, 161, 161, 177, 182, 191, 193, 207, 212, 222, 228, 239, 250, 260, 267, 270, 277, 292, 294, 294, 319, 328, 333, 333, 346, 374, 374, 377, 379, 392, 412, 413, 424, 428, 432, 444, 446, 472, 477, 494, 502, 525, 533, 695, 704, 735, 743, 780, 827, 858, 859, 902, 905, 936, 943, 944, 964, 1001, 1004], "ζ = 1/2": [49, 49, 64, 64, 94, 94, 109, 109, 115, 115, 140, 140, 146, 146, 160, 160, 176, 176, 191, 191, 213, 213, 222, 222, 242, 242, 264, 264, 274, 274, 293, 293, 319, 319, 326, 326, 328, 328, 374, 374, 388, 388, 400, 400, 418, 418, 426, 426, 457, 457, 462, 462, 499, 499, 528, 528, 700, 700, 739, 739, 806, 806, 860, 860, 902, 902, 940, 940, 953, 953, 1004, 1004]}}, "density_of_states": {"bin_width_cm-1": 100, "percent_of_modes": [8, 19, 17, 16, 13, 5, 0, 6, 5, 10, 1]}, "mean_frequency_cm-1": 407, "mean_frequency_by_element_cm-1": {"Sr": 119, "Ge": 268, "V": 426, "O": 456}, "debye_temperature_of_the_mean_frequency_K": 781, "widest_gap_cm-1": 147, "branch_groups": [{"branches": 56, "range_cm-1": [0, 545], "kinetic_energy_percent": {"O": 64, "V": 15, "Sr": 11, "Ge": 11}}, {"branches": 8, "range_cm-1": [692, 882], "kinetic_energy_percent": {"O": 75, "V": 24}}, {"branches": 8, "range_cm-1": [889, 1021], "kinetic_energy_percent": {"O": 80, "V": 20}}], "zero_point_energy_meV_per_atom": 75.7, "vibrational_free_energy_meV_per_atom": {"50 K": 75, "100 K": 74, "200 K": 65, "298 K": 49, "600 K": -34, "1000 K": -198}, "vibrational_entropy_J_per_K_mol_atoms": {"50 K": 1.3, "100 K": 4.8, "200 K": 12.4, "298 K": 18.8, "600 K": 33.1, "1000 K": 45.1}, "isochoric_heat_capacity_J_per_K_mol_atoms": {"50 K": 2.9, "100 K": 7.6, "200 K": 14.3, "298 K": 18.0, "600 K": 22.5, "1000 K": 24.0}, "isochoric_specific_heat_at_298_K_J_per_g_K": 0.553, "mean_on_site_force_constant_N_per_m": {"Sr": 90, "Ge": 394, "V": 811, "O": 265}, "rms_displacement_along_one_axis_at_298_K_Å": {"Sr": 0.097, "Ge": 0.071, "V": 0.074, "O": 0.098}, "rms_displacement_along_one_axis_at_0_K_Å": {"Sr": 0.043, "Ge": 0.035, "V": 0.038, "O": 0.06}, "rms_displacement_by_axis_at_298_K_Å": {"Sr": {"a": 0.091, "b": 0.096, "c": 0.114}, "Ge": {"a": 0.074, "b": 0.063, "c": 0.073}, "V": {"a": 0.082, "b": 0.064, "c": 0.076}, "O": {"a": 0.101, "b": 0.093, "c": 0.102}}}, "structure": {"cell": {"a": 16.304, "b": 5.492, "c": 8.427, "beta": 119.12}, "sites": [["Sr", "4e", 0, 0.669, 0.25], ["Ge", "4c", 0.25, 0.25, 0], ["V", "8f", 0.1469, 0.2305, 0.2655], ["O", "8f", 0.0405, 0.28, 0.0954], ["O", "8f", 0.1444, 0.0536, 0.8613], ["O", "8f", 0.1686, 0.4755, 0.414], ["O", "8f", 0.2274, 0.225, 0.1954]], "relaxed_in": "r²SCAN", "starting_structure": "a guess, made by putting other elements into another crystal's structure, and relaxing or resizing it with learned potentials"}, "ground_state": {"method": "r²SCAN", "program": "dft", "energy_above_hull_meV_per_atom": 0, "magnetic_order": "none"}, "notes_on_the_results": {"notes": ["The zone's boundary is listed only where a wave doubles the cell. The softest mode there has 35% of its kinetic energy on O, 29% on Sr, 24% on V and 12% on Ge."]}, "run_times": {"this_property": ["r²SCAN single point (24 atoms, 48 k-points): 29 s on 4 vCPUs (AMD EPYC).", "r²SCAN single point, 171 runs: from 10 s (24 atoms, 48 k-points) to 47 s (48 atoms, 24 k-points) on 16 vCPUs, summing to 62 min.", "r²SCAN DFPT permittivity and Born charges with their ground state (24 atoms, 36 k-points, further k-points of its own for the field's response): 20 s on 16 vCPUs (AMD EPYC).", "phonopy, phonon spectrum and thermal properties from given force constants (24 atoms): 34 s on 4 vCPUs (Intel Xeon).", "phonopy, phonon density of states from given force constants (24 atoms): 15 s on 4 vCPUs (Intel Xeon).", "phonopy, phonon dispersion from given force constants (24 atoms): 2 s on 4 vCPUs (Intel Xeon).", "Together these used 17 vCPU-hours."]}}